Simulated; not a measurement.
{"formula": "Ti3PO", "space_group": "Cmcm", "property": "Bader charges", "method": {"name": "r²SCAN, with Bader's analysis of the density", "program": "our DFT code", "known_error": "In our tests on over 100 crystals, our DFT code's and VASP's mean charges of an element differed by 0.01 e in the median, and by about 0.3 e at most, in perchlorates, where our DFT code's match a calculation with all the electrons."}, "notes": ["Sites are numbered by element in the order of the structure's list, and are given only where an element's atoms differ by 0.05 e or more.", "A Bader charge is not an oxidation state: in a salt it's usually smaller, and in an alloy it also counts how the atoms share the space.", "Our own script averages the atoms' charges, and gives any maximum of the density on a bond between two like atoms of a non-metal or metalloid to those atoms.", "Electrons between the atoms, as in an electride, count as an atom's unless the density has a maximum there."], "values": {"mean_charges_e": {"Ti": 1.18, "P": -2.07, "O": -1.48}, "charges_of_unlike_sites_e": {"Ti1": 1.27, "Ti2": 1.14}, "mean_basin_volumes_Å3": {"Ti": 10.8, "P": 20.3, "O": 10.2}}, "structure": {"cell": {"a": 3.245, "b": 10.071, "c": 7.695}, "sites": [["Ti", "4c", 0, 0.06, 0.25], ["Ti", "8f", 0, 0.359, 0.0563], ["P", "4c", 0, 0.7431, 0.25], ["O", "4a", 0, 0, 0]], "relaxed_in": "r²SCAN", "starting_structure": "a guess, made by putting other elements into another crystal's structure, and relaxing or resizing it with learned potentials"}, "ground_state": {"method": "r²SCAN", "program": "our DFT code", "energy_above_hull_meV_per_atom": 0, "magnetic_order": "none"}, "run_times": {"this_property": ["Our DFT code, r²SCAN single point with Bader charges (10 atoms, 750 k-points): 32 s on 4 vCPUs (Intel Xeon)."]}}